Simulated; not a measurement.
{"property": "local vibrational modes of a defect", "host": "rhombohedral LaAlO₃", "formula": "LaAlO3", "defect": "N on a site of O paired with Sr on a site of La", "symbol": "N_O–Sr_La", "charge": "+2", "space_group_of_the_host": "R-3c", "series": ["Local modes of N on a site of O paired with another defect, in rhombohedral LaAlO₃", "Local modes of N_O–Sr_La in rhombohedral LaAlO₃, by charge", "Local modes of N_O–Sr_La(+2) across hosts"], "method": "Every value is calculated by DFT, and not measured, in the plane-wave PAW program VASP 6.6.1, and is in the meta-GGA r²SCAN unless it's under another method's name. The cell has 80 sites, on the lattice of r²SCAN in our DFT code, with one mean-value k-point, a cutoff of 500 eV and the PAW files Al, La_GW, N_GW_new, O_GW_new and Sr_sv_GW. Its charge has a uniform background, and its forces no correction for that. Each run began with a rough one in PBEsol, from neutral atoms, whose mismatch in charge can set off a BRMIX warning there. The form and spin that it starts from were the lowest at this charge in HSE06, in a search of many sites, shapes and spins in our DFT code, on an earlier build, in which this charge is stable for some Fermi levels. That leaves out states whose carrier spreads into the host's bands. Such a search misses a lower form in about 4% of cases. r²SCAN relaxed that start, and moved the light atom (N#1) by ±0.02 Å along three axes. The other force constants began as the perfect supercell's in r²SCAN, with guessed springs for new bonds. Those that a local mode needs were then calculated, by further moves along it, until at least 95% of it lay along calculated moves. That analysis is by our own code. To compare methods, the screened hybrid HSE06 and the GGAs PBEsol and RPBE were each set to relax the defect in that cell, and to move it there along the highest of those modes, up to three (only the highest of a degenerate set), allowing for a small change in their shape. All keep that one lattice. Each method's own would change its values. There is no dispersion term, spin–orbit coupling, temperature or zero-point expansion of the lattice.", "lab_check": "For modes of heavier atoms, r²SCAN passed a check against 45 measured lines in semiconductors, with none in an oxide. It found no mode for one. Its harmonic values of the rest were 2.0% off on average and 9% at worst, and its changes between defects in one host were 8% off, with the right sign in 269 of the 270 that were over 3%. HSE06 was about 2% off, and PBEsol and RPBE 3 to 4% too low. Over both H and heavier atoms, 45 isotope shifts were 4.6% off. Most of the measured lines were read in abstracts, reviews and tables, and no mode in a gap of the host's bands was among them.", "known_error": "In 95 defects in oxides, nitrides and other crystals with wide gaps, a cell of about twice this size changed local modes by 0.5% on average and 2.6% at most, but for one that relaxed otherwise. A 2×2×2 k-mesh changed those of about 120 defects by 0.2% on average and 3% at most. Harder PAW files at 950 eV changed 115 defects' modes by 0.5% on average and 7% at most. Moving every atom changed three defects' by at most 0.2%. A mode near a band's edge can count as local in one cell and not in another, and one can be missed if it's weakly localised, above all in a gap, or if it lies mostly on a displaced neighbour. Under 1,000 cm⁻¹ HSE06's values, which come from its forces, are now and then rough. ", "definitions": "A local mode here lies outside the perfect crystal's phonon bands (over 1% above their top, or in a gap and 2.5% clear of them), and has at least 30% of its kinetic energy on the light atoms and their neighbours. The defect's other atoms may have modes of their own, which are given apart, and only where they were calculated and lie over 2% above the bands. The point group is that of the atoms within about 3 Å of the defect, to 0.05 Å. Modes that it makes degenerate are given as one, at their mean, since the cell's shape and its k-points can split them, and can lower the point group too. Wavenumbers are harmonic unless they're called anharmonic, and are for each element's commonest isotope. Whether a mode shows in infrared absorption or Raman scattering isn't calculated. A light atom's force constants and own wavenumbers are with every other atom held, along its three principal axes, and aren't lines of a spectrum. Its quartiles are those of the wavenumbers among which its kinetic energy along that axis is shared once all atoms move. Inside the host's bands these are rough, since they rest mostly on the perfect crystal's force constants, and are no sharp lines. A small v is a vacancy.", "notes": ["In its shape's description a list of an atom's neighbours stops at twelve, so more can lie within its range of lengths."], "structure_in_r²SCAN": {"shape": "One N lies between the sites, with 2 O at 1.46 to 1.51 Å, 1 Al at 1.83 Å, 1 La at 2.41 Å and 1 Sr at 2.63 Å. One Sr lies on a 12-fold site of La, with 11 O at 2.56 to 3.04 Å and 1 N at 2.63 Å. A 6-fold site of O is empty, 1.37 Å from the N and 2.62 Å from the Sr. Those two atoms are 2.63 Å apart. Of the host's other atoms, these have drawn apart: Al–O from 1.90 to 2.49 Å.", "point_group": "C1", "atoms_Å": {"N#1": "0.000 0.000 0.000", "O#2": "0.065 1.140 -0.905", "O#3": "0.838 -1.066 -0.672", "Al#4": "1.765 0.335 0.344", "La#5": "-1.570 -1.517 -1.010", "Sr#6": "-1.413 1.792 1.312", "O#7": "2.862 0.761 -0.912"}, "largest_force_left_eV/Å": 0.004}, "electrons_in_r²SCAN": {"net_spin_μB": 0, "least_gap_within_one_spin_at_the_k_point_eV": 4.31, "energies_of_other_net_spins_above_it_unrelaxed_eV": {"2 μB": 3.89}}, "top_of_the_host's_phonon_bands_in_r²SCAN": "767 cm⁻¹, from the force constants of a perfect cell of 160 sites. Those lack the long-range field of the longest longitudinal optical waves, which may lie higher, or in a gap. Without that field a gap among the optical bands can also close, and a mode in it then isn't listed.", "local_modes": [{"r²SCAN_wavenumber_cm⁻¹": 917, "degeneracy": 1, "lies": "20% above the host's phonon bands", "shares_of_its_kinetic_energy": {"N#1": 0.44, "Al#4": 0.16, "O#7": 0.14, "O#2": 0.13, "O#3": 0.08}, "moves_for_a_longest_of_1": {"N#1": "-0.84 -0.24 0.49", "O#2": "0.06 0.35 -0.36", "O#3": "0.20 -0.23 -0.27", "Al#4": "0.43 0.08 0.02", "O#7": "-0.35 -0.17 0.35"}, "changes_of_bonds_with_those_moves": {"N#1–O#2": 1.03, "N#1–O#3": 0.91, "N#1–Al#4": 1.2, "N#1–La#5": -0.5, "N#1–Sr#6": -0.54}, "direction_of_N#1's_move": "61° from the c axis", "isotopes_in_r²SCAN": [{"change": "¹⁵N in place of ¹⁴N at N#1", "wavenumber_cm⁻¹": 906, "shift_cm⁻¹": -10.6}], "by_method_cm⁻¹": {"r²SCAN": 917, "HSE06": 965, "PBEsol": 899, "RPBE": 893}, "methods'_range_as_%_of_their_mean": 7.9}, {"r²SCAN_wavenumber_cm⁻¹": 897, "degeneracy": 1, "lies": "17% above the host's phonon bands", "motion": "It mainly stretches O#2–N#1.", "shares_of_its_kinetic_energy": {"O#7": 0.51, "Al#4": 0.18, "N#1": 0.1, "O#2": 0.09, "O#3": 0.03}, "moves_for_a_longest_of_1": {"N#1": "-0.20 -0.14 0.41", "O#2": "-0.02 0.29 -0.30", "O#3": "0.08 -0.15 -0.16", "Al#4": "-0.19 -0.18 0.38", "O#7": "0.65 0.32 -0.69"}, "changes_of_bonds_with_those_moves": {"N#1–O#2": 0.79, "N#1–O#3": 0.41, "N#1–Sr#6": -0.22}, "isotopes_in_r²SCAN": [{"change": "¹⁵N in place of ¹⁴N at N#1", "wavenumber_cm⁻¹": 892, "shift_cm⁻¹": -5.2}, {"change": "¹⁸O in place of ¹⁶O at O#7", "wavenumber_cm⁻¹": 869, "shift_cm⁻¹": -28.1}], "by_method_cm⁻¹": {"r²SCAN": 897, "HSE06": 898, "PBEsol": 871, "RPBE": 872}, "methods'_range_as_%_of_their_mean": 3.0}, {"r²SCAN_wavenumber_cm⁻¹": 783, "degeneracy": 1, "lies": "2% above the host's phonon bands, but so near them that the longest longitudinal optical waves, which the cell lacks, may reach it", "shares_of_its_kinetic_energy": {"N#1": 0.4, "O#2": 0.14, "Al#4": 0.11, "O#7": 0.07}, "moves_for_a_longest_of_1": {"N#1": "-0.80 0.07 -0.60", "O#2": "0.10 -0.39 0.36", "O#3": "-0.11 -0.09 -0.04", "Al#4": "0.33 0.15 0.13", "O#7": "0.25 0.10 -0.30"}, "changes_of_bonds_with_those_moves": {"N#1–O#2": -0.92, "N#1–O#3": 0.25, "N#1–Al#4": 1.24, "N#1–La#5": -0.75, "N#1–Sr#6": -0.18}, "direction_of_N#1's_move": "53° from the c axis", "isotopes_in_r²SCAN": [{"change": "¹⁵N in place of ¹⁴N at N#1", "no_value": "It then mixes with other modes, or no longer counts as local."}], "by_method_cm⁻¹": {"r²SCAN": 783, "HSE06": 811, "PBEsol": 762, "RPBE": 762}, "methods'_range_as_%_of_their_mean": 6.3}], "modes_above_the_bands_on_the_defect's_other_atoms": [{"r²SCAN_wavenumber_cm⁻¹": 860, "atom_with_the_largest_share": "O (41%), 3.0 Å from the nearest light atom, with Al at 1.73 Å, Al at 1.90 Å, La at 2.52 Å, La at 2.66 Å and La at 2.89 Å"}, {"r²SCAN_wavenumber_cm⁻¹": 856, "atom_with_the_largest_share": "O (43%), 2.7 Å from the nearest light atom, with Al at 1.74 Å, Al at 1.87 Å, La at 2.56 Å, La at 2.69 Å and La at 2.77 Å"}, {"r²SCAN_wavenumber_cm⁻¹": 830, "atom_with_the_largest_share": "O (38%), 5.0 Å from the nearest light atom, with Al at 1.78 Å, Al at 1.88 Å, La at 2.51 Å, La at 2.69 Å and La at 2.70 Å"}], "light_atoms_in_r²SCAN": [{"atom": "N#1", "neighbours_Å": {"O#2": 1.458, "O#3": 1.513, "Al#4": 1.829, "La#5": 2.406, "Sr#6": 2.632}, "principal_axes": [{"axis": "-0.93 -0.26 0.26", "force_constant_eV/Å²": 27.9, "own_wavenumber_cm⁻¹": 736, "quartiles_cm⁻¹": [420, 780, 920]}, {"axis": "0.16 0.34 0.93", "force_constant_eV/Å²": 21.0, "own_wavenumber_cm⁻¹": 639, "quartiles_cm⁻¹": [430, 690, 780]}, {"axis": "-0.33 0.90 -0.28", "force_constant_eV/Å²": 14.4, "own_wavenumber_cm⁻¹": 529, "quartiles_cm⁻¹": [230, 470, 690]}]}], "bonds_by_method_Å": {"mean from N#1 to O#2 and O#3": {"r²SCAN": 1.485, "HSE06": 1.457, "PBEsol": 1.479, "RPBE": 1.499}}, "host_crystal": {"primitive_cell_Å": ["-2.6844 1.5498 4.3704", "-2.6844 -1.5498 -4.3704", "0.0000 -3.0997 4.3704"], "supercell_matrices": {"80 sites": [[0, 0, 2], [2, 0, 0], [0, 2, 0]]}}, "run_times": ["r²SCAN relaxation, force constants and local modes, in VASP, in the small cell (80 atoms): 14,069 s on 16 vCPUs (AMD EPYC).", "HSE06 relaxation and displacements, in VASP, in the small cell (80 atoms): 5,531 s on 32 vCPUs (AMD EPYC).", "PBEsol relaxation and displacements, in VASP, in the small cell (80 atoms): 1,944 s on 16 vCPUs (AMD EPYC).", "RPBE relaxation and displacements, in VASP, in the small cell (80 atoms): 2,341 s on 16 vCPUs (AMD EPYC).", "r²SCAN single point at another spin, in VASP, in the small cell (80 atoms): 309 s on 16 vCPUs (Intel Xeon)."]}